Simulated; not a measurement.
{"material": "P-31m SrSb₂O₆(10-11) on P-4m2 CdZnTe₂(100) [zincblende (110)]", "family": "junctions of semiconductors and insulators", "design": {"substrate": "CdZnTe2", "film": "SrSb2O6", "fit": 1}, "method": "One abrupt interface between two stoichiometric slabs in vacuum, at 0 K, with the film strained to the substrate. Indices are on the axes of each space group's standard setting. Each crystal was relaxed beforehand in r²SCAN+rVV10 in VASP. The learned potential PET-MAD ranked its faces and endings, and with D3 chose the arrangement, and but for magnetic metals and some other magnets set the film's thinning and inner displacements and each slab's far face, which DFT holds as they are. r²SCAN+rVV10 in our DFT code (PAW, 480 eV, dipole correction) relaxed up to 6 Å on each side of the interface, and the same atoms of each slab alone, for up to three pairs of endings. The values are those of the pair with the highest work of separation less the cost of its two cuts, which is the potential's less what the bare slabs gain in DFT. Band edges are those of the unstrained bulk crystals in HSE06, plus any spin–orbit shift from r²SCAN in VASP, lined up by the atoms' potentials in each slab's middle, and followed to the interface along any field there.", "check_against_measurements": {"summary": "The valence offsets were compared with published measurements on 103 pairs, whatever face was measured, and the conduction offsets on 40, many of them derived from measured gaps. They were 0.91 and 0.93 eV off (root mean square). Half of the valence offsets were within 0.38 eV, but 19 missed by over 1 eV, and the worst by 3.9 eV. Sorted afterwards, those with a face that is said to be made neutral by a partly filled plane, or with a warning of a field, did no better than predicting no change, and those with a gap of over 6 eV were about 1.2 eV off. The work and the dipole are unchecked. About a fifth of the library was added after this comparison: most of its magnets, ordered alloys and semimetals, every crystal of over 24 atoms, and those with Pr, Nd or a noble gas.", "properties": {"valence offset": {"bar": "missed, with a mean error in a change of 0.92 eV, against a bar of 0.35 and 1.76 for predicting no change", "least_change_taken_as_resolved": "0.95 eV"}, "conduction offset": {"bar": "missed, with a mean error in a change of 0.70 eV, against a bar of 0.35 and 1.42 for predicting no change", "least_change_taken_as_resolved": "0.95 eV"}}}, "warnings": ["Under this face, CdZnTe₂'s ordered cell has planes with unlike shares of Cd and Zn, where a random alloy's are alike. So its bare levels and the values belong to this ordering and ending, and needn't be the alloy's.", "CdZnTe₂ is a small ordered cell, which stands for a crystal whose mixed atoms are usually disordered. Its gap and band edges may differ from a random one's by a few tenths of an eV.", "Nothing tests how far the two crystals would react in time, or whether this interface could be grown. Other faces, endings or oxygen contents can give very different values."], "caution": "Some of these results are doubtful; see the notes after them.", "substrate": {"formula": "CdZnTe2", "space_group": "P-4m2", "lattice_lengths_A": [4.431, 4.431, 6.381], "face": "(100)", "cells_in_the_ending": 1, "outer_planes_before_relaxing": "CdTe, ZnTe at 2.2 Å", "on_the_relaxed_bare_face": "each element's outermost atom lies at a depth of 0.0 Å for Te, 0.7 Å for Cd and 2.3 Å for Zn", "hse06_gap_eV": 1.53, "r2scan_rvv10_gap_without_spin_orbit_coupling_eV": 1.36, "spin_orbit_coupling_included": true, "bare_ionisation_energy_eV": 5.32, "bare_electron_affinity_eV": 3.79}, "film": {"formula": "SrSb2O6", "space_group": "P-31m", "lattice_lengths_A": [5.286, 5.286, 5.347], "face": "(10-11)", "cells_in_the_ending": 1, "outer_planes_before_relaxing": "O₂, SbO at 0.7 Å, SrO at 1.3 Å, Sb at 1.7 Å", "on_the_relaxed_bare_face": "each element's outermost atom lies at a depth of 0.0 Å for O, 0.7 Å for Sb and 1.1 Å for Sr", "note": "The lattice lengths are the unstrained crystal's, and the bare levels the strained film's.", "hse06_gap_eV": 4.86, "r2scan_rvv10_gap_without_spin_orbit_coupling_eV": 3.7, "spin_orbit_coupling_included": true, "bare_ionisation_energy_eV": 8.7, "bare_electron_affinity_eV": 3.84}, "fit": "3 cells of SrSb₂O₆(10-11) on 4 of CdZnTe₂(100), with [2-1-1-3] along [011], in 113.1 Å² and 242 atoms; the film is strained by +3.5% and −2.2% in the plane and −0.1% along its normal", "values": {"valence_offset_eV": -3.39, "conduction_offset_eV": -0.07, "work_of_separation_J_per_m2": 0.45, "shortest_distance_across_A": 2.22, "interface_dipole_eV": -0.01, "alignment": "between types I and II, as the two conduction edges are nearly level"}, "standard_errors": {"valence_offset_eV": 0.02, "conduction_offset_eV": 0.02, "interface_dipole_eV": 0.08, "shortest_distance_across_A": 0.14}, "definitions": {"valence_offset_eV": "The film's valence edge less the substrate's.", "conduction_offset_eV": "The film's conduction edge less the substrate's.", "work_of_separation_J_per_m2": "The energy to part the interface into two relaxed slabs, with the film still strained.", "shortest_distance_across_A": "The shortest distance between an atom of the substrate and one of the film.", "interface_dipole_eV": "How far joining raises the film's levels against the substrate's, from where a common vacuum level puts them.", "standard_errors": "Rough allowances for tied endings, a field in a slab, charge in r²SCAN's bands or a semimetal's gap on the k-mesh. They aren't statistical, and leave out the method's own error."}, "search": ["the learned potential PET-MAD, with D3's dispersion, relaxed 32 placings of 2 pairs of endings, and has a work of separation of 0.45 J/m² for this one", "CdZnTe₂ ends, before relaxing and in one cell of its face, in CdTe, ZnTe at 2.2 Å", "SrSb₂O₆ ends, before relaxing and in one cell of its face, in O₂, SbO at 0.7 Å, SrO at 1.3 Å, Sb at 1.7 Å", "CdZnTe₂'s indices are on its ordered cell's axes, and its (100) is the (110) face of its parent zincblende"], "other_endings": ["in the same DFT with CdZnTe₂ ending in ZnTe, CdTe at 2.2 Å, which ranks 0.01 J/m² behind: valence offset −3.44 eV, conduction offset −0.12 eV, dipole −0.16 eV and work of separation 0.44 J/m², with a bare ionisation energy of 5.42 eV for CdZnTe₂ and O–Zn nearest across (its joined cell's furthest atom, of O, moved 1.47 Å; less sure, for a rearranged joined cell)", "another pair of endings ties with the first, in this ranking or in the potential's alone, so its values could have come first"], "bonding": "shortest distance across 2.22 Å (O–Cd, the film's atom first); contacts within 1.17 times their covalent radii and 0.7 Å of both atoms' shortest: O–Cd 2.7 per nm² at 2.22–2.37 Å, Sb–Te 1.8 per nm² at 2.93–3.03 Å, Sr–Te 1.8 per nm² at 3.30–3.50 Å", "structure": {"cell_A": [[4.431, 6.381, 0.0], [-13.292, 6.381, 0.0], [0.0, 0.0, 56.0]], "symbols": "Zn Te Cd Te Zn Te Cd Te Zn Te Cd Te Zn Te Cd Te Zn Te Cd Te Zn Te Cd Te Zn Te Cd Te Zn Te Cd Te Zn Te Cd Te Zn Te Cd Te Zn Te Cd Te Zn Te Cd Te Zn Te Cd Te Zn Te Cd Te Zn Te Cd Te Zn Te Cd Te Zn Te Cd Te Zn Te Cd Te Zn Te Cd Te Zn Te Cd Te O O Sb O Sr O Sb O O O O Sb O Sr O Sb O O O O Sb O Sr O Sb O O O O Sb O Sr O Sb O O O O Sb O Sr O Sb O O O O Sb O Sr O Sb O O O O Sb O Sr O Sb O O O O Sb O Sr O Sb O O O O Sb O Sr O Sb O O O O Sb O Sr O Sb O O O O Sb O Sr O Sb O O O O Sb O Sr O Sb O O O O Sb O Sr O Sb O O O O Sb O Sr O Sb O O O O Sb O Sr O Sb O O O O Sb O Sr O Sb O O O O Sb O Sr O Sb O O O O Sb O Sr O Sb O O", "substrate_atoms": 80, "positions_from_the_learned_potential_A": [[-6.65, 9.16, 7.93], [-8.86, 8.03, 7.14], [-8.86, 6.47, 9.48], [-6.65, 11.1, 9.65], [-6.65, 9.57, 11.81], [-8.86, 8.11, 11.81], [-8.86, 6.38, 14.02], [-6.65, 11.03, 14.02], [-6.65, 9.57, 16.24], [-8.86, 8.11, 16.24], [-8.86, 6.38, 18.45], [-6.65, 11.03, 18.45], [-6.65, 9.57, 20.67], [-8.86, 8.11, 20.67], [-8.87, 6.52, 23.02], [-6.6, 11.05, 22.87], [-6.81, 9.67, 25.17], [-8.79, 8.02, 25.39], [-8.83, 5.37, 27.18], [-7.06, 11.83, 26.73], [-2.22, 9.16, 7.93], [-4.43, 8.03, 7.14], [-4.43, 6.47, 9.48], [-6.65, 4.72, 9.65], [-6.65, 3.19, 11.81], [-4.43, 8.11, 11.81], [-4.43, 6.38, 14.02], [-6.65, 4.65, 14.02], [-6.65, 3.19, 16.24], [-4.43, 8.11, 16.24], [-4.43, 6.38, 18.45], [-6.65, 4.65, 18.45], [-6.65, 3.19, 20.67], [-4.43, 8.11, 20.67], [-4.55, 6.42, 22.92], [-6.72, 4.65, 22.84], [-2.22, 9.4, 24.9], [-4.54, 8.13, 25.15], [-4.54, 6.09, 27.03], [-6.47, 4.11, 27.22], [-11.08, 9.16, 7.93], [-0.0, 1.64, 7.14], [0.0, 0.09, 9.48], [2.21, 4.72, 9.65], [2.22, 3.19, 11.81], [0.0, 1.73, 11.81], [0.0, 0.0, 14.02], [2.22, 4.65, 14.02], [2.22, 3.19, 16.24], [0.0, 1.73, 16.24], [0.0, 0.0, 18.45], [2.22, 4.65, 18.45], [2.22, 3.19, 20.67], [0.0, 1.73, 20.67], [-13.21, 6.42, 22.96], [2.33, 4.63, 22.87], [-10.88, 9.63, 25.16], [0.07, 1.95, 25.04], [-0.64, 0.94, 27.57], [2.5, 4.81, 27.29], [-2.22, 2.78, 7.93], [-0.0, 8.03, 7.14], [0.0, 6.47, 9.48], [-2.22, 4.72, 9.65], [-2.22, 3.19, 11.81], [0.0, 8.11, 11.81], [0.0, 6.38, 14.02], [-2.22, 4.65, 14.02], [-2.22, 3.19, 16.24], [0.0, 8.11, 16.24], [0.0, 6.38, 18.45], [-2.22, 4.65, 18.45], [-2.22, 3.19, 20.67], [0.0, 8.11, 20.67], [0.08, 6.26, 22.79], [-2.28, 4.75, 22.78], [-2.2, 3.2, 24.89], [0.06, 8.05, 24.94], [0.11, 5.99, 26.79], [-2.18, 4.53, 27.14], [-1.17, 5.16, 48.86], [1.72, 5.85, 48.74], [-2.4, 8.77, 48.15], [-3.3, 6.95, 48.1], [-5.85, 6.08, 47.77], [-0.94, 7.67, 47.37], [-1.89, 5.9, 47.18], [-3.04, 4.29, 46.78], [-0.18, 5.16, 46.45], [-5.29, 5.48, 45.44], [-2.46, 6.32, 45.3], [-3.54, 4.7, 44.88], [-7.38, 7.18, 44.57], [-2.49, 8.62, 44.23], [-5.0, 8.0, 43.97], [-5.88, 6.23, 43.68], [0.37, 6.75, 43.27], [-4.14, 5.46, 43.12], [-1.88, 7.92, 41.96], [-6.4, 6.64, 41.8], [-0.14, 7.15, 41.39], [-1.02, 5.38, 41.1], [-3.52, 4.73, 40.8], [1.36, 6.21, 40.5], [-2.48, 8.68, 40.21], [-3.6, 7.07, 39.8], [-0.73, 7.91, 39.65], [-5.86, 8.25, 38.48], [-2.99, 9.09, 38.33], [-4.11, 7.48, 37.92], [-5.0, 5.7, 37.63], [-0.11, 7.18, 37.33], [-2.61, 6.53, 37.03], [-3.5, 4.76, 36.74], [-7.58, 7.4, 36.33], [-4.71, 8.24, 36.17], [0.51, 6.45, 35.01], [-4.01, 5.17, 34.85], [-5.13, 3.56, 34.44], [-1.59, 8.15, 34.14], [-4.1, 7.55, 33.93], [-6.57, 6.88, 33.56], [-0.09, 7.21, 33.27], [-1.17, 5.57, 32.83], [1.65, 6.46, 32.7], [-3.48, 6.66, 31.68], [-0.6, 7.61, 31.37], [-1.71, 5.97, 30.96], [-5.58, 8.56, 30.89], [-5.15, 3.59, 30.44], [-0.26, 5.01, 30.02], [-4.07, 7.57, 30.08], [-5.24, 6.46, 29.11], [-2.38, 6.88, 29.33], [-11.51, 7.29, 48.86], [-8.62, 7.98, 48.74], [0.55, 4.52, 48.15], [-0.35, 2.69, 48.1], [-2.9, 1.83, 47.77], [2.01, 3.41, 47.37], [1.06, 1.64, 47.18], [4.34, 6.42, 46.78], [-10.52, 7.28, 46.45], [-2.33, 1.23, 45.44], [0.5, 2.07, 45.3], [-0.59, 0.44, 44.88], [-4.43, 2.92, 44.57], [0.46, 4.37, 44.23], [-2.05, 3.75, 43.97], [-2.93, 1.97, 43.68], [-9.96, 8.87, 43.27], [-1.19, 1.21, 43.12], [1.07, 3.67, 41.96], [-3.44, 2.38, 41.8], [-10.48, 9.28, 41.39], [-11.36, 7.5, 41.1], [-0.57, 0.47, 40.8], [-8.97, 8.33, 40.5], [0.48, 4.43, 40.21], [-0.65, 2.82, 39.8], [2.22, 3.66, 39.65], [-2.9, 4.0, 38.48], [-0.04, 4.84, 38.33], [-1.16, 3.23, 37.92], [-2.04, 1.45, 37.63], [-10.45, 9.31, 37.33], [0.34, 2.28, 37.03], [-0.54, 0.5, 36.74], [-4.62, 3.15, 36.33], [-1.75, 3.99, 36.17], [-9.83, 8.58, 35.01], [-1.06, 0.91, 34.85], [2.25, 5.68, 34.44], [1.35, 3.9, 34.12], [-1.12, 3.22, 33.84], [-3.64, 2.61, 33.53], [-10.46, 9.3, 33.23], [-11.59, 7.7, 32.76], [-8.7, 8.54, 32.69], [-0.5, 2.52, 31.44], [-10.94, 9.7, 31.3], [-12.06, 8.1, 30.82], [-2.67, 4.21, 30.65], [2.29, 5.7, 30.47], [-10.61, 7.11, 29.92], [-1.21, 3.21, 29.71], [-2.15, 1.62, 29.15], [0.52, 2.44, 29.04], [-4.13, 9.42, 48.86], [-5.66, 3.73, 48.74], [-9.78, 6.64, 48.15], [-6.26, 11.2, 48.1], [-8.8, 10.34, 47.77], [-8.33, 5.54, 47.37], [-4.85, 10.15, 47.18], [-5.99, 8.54, 46.78], [-3.13, 9.41, 46.45], [-8.24, 9.73, 45.44], [-5.41, 10.57, 45.3], [-6.5, 8.95, 44.88], [2.95, 5.05, 44.57], [-9.88, 6.5, 44.23], [-7.95, 12.26, 43.97], [-8.84, 10.48, 43.68], [-7.01, 4.62, 43.27], [-7.09, 9.71, 43.12], [-9.27, 5.8, 41.96], [-9.35, 10.89, 41.8], [-7.52, 5.03, 41.39], [-3.98, 9.63, 41.1], [-6.47, 8.98, 40.8], [-6.02, 4.08, 40.5], [-9.86, 6.56, 40.21], [-6.55, 11.33, 39.8], [-8.12, 5.79, 39.65], [-8.81, 12.5, 38.48], [-10.37, 6.97, 38.33], [-7.07, 11.74, 37.92], [-7.95, 9.96, 37.63], [-7.49, 5.05, 37.33], [-5.57, 10.79, 37.03], [-6.45, 9.01, 36.74], [2.76, 5.27, 36.33], [-12.09, 6.11, 36.17], [-6.88, 4.32, 35.01], [-6.96, 9.42, 34.85], [-8.09, 7.81, 34.44], [-8.97, 6.04, 34.16], [-7.05, 11.77, 33.87], [-9.58, 11.11, 33.49], [-7.46, 5.11, 33.29], [-4.2, 9.92, 32.92], [-5.74, 4.3, 32.69], [-6.42, 11.18, 31.53], [-7.92, 5.53, 31.39], [-4.71, 10.36, 31.06], [-13.01, 6.37, 30.46], [-8.08, 7.94, 30.43], [-3.2, 9.32, 30.25], [-7.1, 11.63, 29.67], [-8.17, 10.09, 29.52], [-5.2, 10.99, 29.25]], "relaxed_positions_A": [[-6.65, 9.16, 7.93], [-8.86, 8.03, 7.14], [-8.86, 6.47, 9.48], [-6.65, 11.1, 9.65], [-6.65, 9.57, 11.81], [-8.86, 8.11, 11.81], [-8.86, 6.38, 14.02], [-6.65, 11.03, 14.02], [-6.65, 9.57, 16.24], [-8.86, 8.11, 16.24], [-8.86, 6.38, 18.45], [-6.65, 11.03, 18.45], [-6.65, 9.57, 20.67], [-8.86, 8.11, 20.67], [-8.89, 6.53, 23.02], [-6.6, 11.05, 22.89], [-6.81, 9.66, 25.16], [-8.79, 8.01, 25.42], [-8.84, 5.42, 27.17], [-7.08, 11.83, 26.74], [-2.22, 9.16, 7.93], [-4.43, 8.03, 7.14], [-4.43, 6.47, 9.48], [-6.65, 4.72, 9.65], [-6.65, 3.19, 11.81], [-4.43, 8.11, 11.81], [-4.43, 6.38, 14.02], [-6.65, 4.65, 14.02], [-6.65, 3.19, 16.24], [-4.43, 8.11, 16.24], [-4.43, 6.38, 18.45], [-6.65, 4.65, 18.45], [-6.65, 3.19, 20.67], [-4.43, 8.11, 20.67], [-4.56, 6.43, 22.9], [-6.73, 4.66, 22.85], [-2.22, 9.41, 24.9], [-4.54, 8.12, 25.15], [-4.58, 6.06, 27.0], [-6.5, 4.09, 27.25], [-11.08, 9.16, 7.93], [-0.0, 1.64, 7.14], [0.0, 0.09, 9.48], [2.21, 4.72, 9.65], [2.22, 3.19, 11.81], [0.0, 1.73, 11.81], [0.0, 0.0, 14.02], [2.22, 4.65, 14.02], [2.22, 3.19, 16.24], [0.0, 1.73, 16.24], [0.0, 0.0, 18.45], [2.22, 4.65, 18.45], [2.22, 3.19, 20.67], [0.0, 1.73, 20.67], [-13.22, 6.42, 22.93], [2.32, 4.64, 22.88], [-10.88, 9.64, 25.15], [0.06, 1.93, 25.02], [-0.74, 0.93, 27.51], [2.46, 4.76, 27.32], [-2.22, 2.78, 7.93], [-0.0, 8.03, 7.14], [0.0, 6.47, 9.48], [-2.22, 4.72, 9.65], [-2.22, 3.19, 11.81], [0.0, 8.11, 11.81], [0.0, 6.38, 14.02], [-2.22, 4.65, 14.02], [-2.22, 3.19, 16.24], [0.0, 8.11, 16.24], [0.0, 6.38, 18.45], [-2.22, 4.65, 18.45], [-2.22, 3.19, 20.67], [0.0, 8.11, 20.67], [0.07, 6.29, 22.8], [-2.29, 4.77, 22.79], [-2.19, 3.21, 24.87], [0.06, 8.06, 24.97], [0.1, 6.03, 26.85], [-2.17, 4.52, 27.15], [-1.19, 5.15, 48.85], [1.7, 5.84, 48.73], [-2.42, 8.76, 48.13], [-3.32, 6.93, 48.09], [-5.87, 6.07, 47.76], [-0.96, 7.65, 47.35], [-1.91, 5.89, 47.16], [-3.06, 4.28, 46.76], [-0.19, 5.14, 46.43], [-5.3, 5.47, 45.43], [-2.47, 6.31, 45.29], [-3.56, 4.69, 44.87], [-7.4, 7.17, 44.56], [-2.51, 8.61, 44.21], [-5.01, 7.99, 43.96], [-5.9, 6.22, 43.67], [0.36, 6.73, 43.26], [-4.16, 5.45, 43.11], [-1.9, 7.91, 41.94], [-6.41, 6.63, 41.79], [-0.15, 7.14, 41.38], [-1.04, 5.36, 41.09], [-3.54, 4.71, 40.79], [1.35, 6.19, 40.49], [-2.49, 8.67, 40.2], [-3.62, 7.06, 39.79], [-0.75, 7.9, 39.63], [-5.87, 8.24, 38.47], [-3.01, 9.08, 38.31], [-4.13, 7.47, 37.9], [-5.01, 5.69, 37.61], [-0.13, 7.17, 37.31], [-2.63, 6.52, 37.01], [-3.51, 4.74, 36.72], [-7.59, 7.39, 36.31], [-4.72, 8.23, 36.16], [0.49, 6.44, 34.99], [-4.03, 5.15, 34.84], [-5.15, 3.54, 34.43], [-1.6, 8.14, 34.15], [-4.11, 7.55, 33.89], [-6.58, 6.87, 33.57], [-0.1, 7.2, 33.26], [-1.18, 5.57, 32.83], [1.65, 6.46, 32.7], [-3.47, 6.65, 31.67], [-0.6, 7.61, 31.38], [-1.71, 5.96, 30.96], [-5.56, 8.55, 30.9], [-5.13, 3.57, 30.42], [-0.26, 5.02, 30.03], [-4.06, 7.57, 30.07], [-5.21, 6.47, 29.09], [-2.35, 6.9, 29.35], [-11.53, 7.28, 48.85], [-8.63, 7.97, 48.73], [0.54, 4.51, 48.13], [-0.37, 2.68, 48.09], [-2.91, 1.82, 47.76], [1.99, 3.4, 47.35], [1.04, 1.63, 47.16], [4.33, 6.4, 46.76], [-10.53, 7.27, 46.43], [-2.35, 1.21, 45.43], [0.48, 2.05, 45.29], [-0.61, 0.43, 44.87], [-4.45, 2.91, 44.56], [0.44, 4.36, 44.21], [-2.06, 3.74, 43.96], [-2.95, 1.96, 43.67], [-9.98, 8.86, 43.26], [-1.2, 1.19, 43.11], [1.06, 3.66, 41.94], [-3.46, 2.37, 41.79], [-10.49, 9.27, 41.38], [-11.38, 7.49, 41.09], [-0.58, 0.46, 40.79], [-8.99, 8.32, 40.49], [0.46, 4.42, 40.2], [-0.66, 2.81, 39.79], [2.21, 3.65, 39.63], [-2.92, 3.98, 38.47], [-0.05, 4.83, 38.31], [-1.18, 3.22, 37.9], [-2.06, 1.44, 37.61], [-10.46, 9.3, 37.31], [0.33, 2.27, 37.01], [-0.56, 0.49, 36.72], [-4.64, 3.14, 36.31], [-1.77, 3.98, 36.16], [-9.85, 8.57, 34.99], [-1.07, 0.9, 34.84], [2.23, 5.67, 34.43], [1.35, 3.89, 34.13], [-1.13, 3.21, 33.8], [-3.66, 2.6, 33.53], [-10.47, 9.3, 33.21], [-11.6, 7.71, 32.76], [-8.71, 8.54, 32.68], [-0.51, 2.52, 31.44], [-10.95, 9.71, 31.31], [-12.06, 8.1, 30.81], [-2.66, 4.21, 30.66], [2.32, 5.71, 30.47], [-10.6, 7.13, 29.93], [-1.2, 3.21, 29.71], [-2.16, 1.64, 29.16], [0.52, 2.44, 29.05], [-4.14, 9.41, 48.85], [-5.68, 3.71, 48.73], [-9.8, 6.63, 48.13], [-6.27, 11.19, 48.09], [-8.82, 10.32, 47.76], [-8.34, 5.53, 47.35], [-4.86, 10.14, 47.16], [-6.01, 8.53, 46.76], [-3.15, 9.4, 46.43], [-8.26, 9.72, 45.43], [-5.43, 10.56, 45.29], [-6.51, 8.94, 44.87], [2.94, 5.04, 44.56], [-9.89, 6.48, 44.21], [-7.97, 12.25, 43.96], [-8.85, 10.47, 43.67], [-7.03, 4.61, 43.26], [-7.11, 9.7, 43.11], [-9.28, 5.78, 41.94], [-9.37, 10.88, 41.79], [-7.54, 5.01, 41.38], [-3.99, 9.62, 41.09], [-6.49, 8.97, 40.79], [-6.04, 4.07, 40.49], [-9.88, 6.54, 40.2], [-6.57, 11.31, 39.79], [-8.13, 5.77, 39.63], [-8.83, 12.49, 38.47], [-10.39, 6.95, 38.31], [-7.08, 11.72, 37.9], [-7.97, 9.94, 37.61], [-7.51, 5.04, 37.31], [-5.58, 10.78, 37.01], [-6.47, 9.0, 36.72], [2.75, 5.26, 36.31], [-12.11, 6.1, 36.16], [-6.89, 4.31, 34.99], [-6.98, 9.41, 34.84], [-8.1, 7.8, 34.43], [-8.97, 6.03, 34.16], [-7.07, 11.77, 33.83], [-9.59, 11.1, 33.49], [-7.46, 5.1, 33.27], [-4.2, 9.92, 32.91], [-5.74, 4.3, 32.69], [-6.41, 11.18, 31.53], [-7.92, 5.53, 31.39], [-4.71, 10.36, 31.04], [-12.99, 6.37, 30.49], [-8.08, 7.93, 30.39], [-3.19, 9.32, 30.25], [-7.1, 11.63, 29.66], [-8.18, 10.1, 29.57], [-5.2, 10.99, 29.26]], "largest_force_eV_per_A": 0.027}, "notes_on_the_results": {"warnings": ["The joined cell has rearranged, moving an atom of Cd in CdZnTe₂ by 1.2 Å, and another search could end elsewhere."]}, "run_times": ["structure search with the learned potential PET-MAD and D3 (242 atoms): 918 s on 16 vCPUs (AMD EPYC).", "r²SCAN+rVV10 potentials and edges of a bulk crystal in our DFT code, 2 runs (4 to 9 atoms): 5 s each on 16 vCPUs (AMD EPYC).", "HSE06 band edges of a bulk crystal in our DFT code, 2 runs (4 to 9 atoms): 8 to 9 s each on 16 vCPUs (AMD EPYC).", "r²SCAN+rVV10 relaxation of a slab in our DFT code, 5 runs (80 to 242 atoms): 97 to 3,350 s each on 16 vCPUs (Intel Xeon).", "r²SCAN+rVV10 single point of a slab in our DFT code, 2 runs (242 atoms): 350 to 509 s each on 60 vCPUs (Intel Xeon).", "r²SCAN+rVV10 single point of a slab in our DFT code, 3 runs (80 to 162 atoms): 200 to 233 s each on 16 vCPUs (Intel Xeon)."]}